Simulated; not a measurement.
{"series": "Ru clusters on bare InP(110)", "what_changes": "the number of atoms", "about": "These values are gathered from the members' own records, and the series may have further members that aren't given here. A pair of members is compared in the methods that have both. The methods disagree on it if two put it in opposite orders, each by more than any stated margin, and it's otherwise too close to tell if one is within that margin. Signs are counted likewise. A percentage is null where the mean size is within the margin. Agreement between methods doesn't show that they're right.", "quantities": [{"quantity": "energy per atom over the bulk metal, in eV", "methods_and_checks": ["Slab DFT in our DFT code, on the lowest flat and heaped clusters that a search with learned potentials and DFT found. Each semilocal method relaxed those, and any hybrid's or VASP's values are single points. A positive binding is a gain. One that breaks or much stretches a bond of the slab counts as reacted, and is used only where no other was found, or where most clusters react. A cluster is heaped if an atom sits on top of others, or stands over 1.2 Å above one and clearly further from the slab, so an upright one counts. Any other is called flat, and can be tilted, puckered or even three-dimensional. Either may be a saddle. This method missed our own marks against measurements. In r²SCAN+rVV10, dimers' binding on metals had a median error of 47% (0.09 eV; always guessing the measured median gives 34%), too strong in 6 of 14, with the right sign in 10 of 11 changes over 0.1 eV. Lone atoms' binding, nearly all on metals, had a median error of 26% (0.53 eV; always guessing the measured median gives 15%), too strong in 21 of 26, with the right sign in 48 of 62 changes over 0.1 eV. Whether the flat cluster of six is the lower gave the observed wetting in 50 of 59 pairs, and wrongly said 'wets' in 9 and 'does not wet' in 0, while guessing that metals alone are wetted gets 50. No nitride, silica or passivated face was among these. The search can miss a form's lowest cluster, and the slab, its mesh or a sheet's cell can be too small. A search of twice the effort from another seed, on 25 random pairs whose surface mostly stays intact, ended over 0.1 eV lower for 8 of 129 structures and as much higher for 1 (by at most 1.2 eV, or 11% of that one's binding against free atoms). It found 6 forms that the first hadn't, and missed 3. With a denser mesh (and a metal one layer thicker) or a wider sheet, the binding per atom of 12 clusters of four against free atoms moved by at most 0.09 eV (2%). Heaped less flat moved by at most 0.11 eV (10% of its mean size), but for one case whose new search missed the lowest heap, by 2.0 eV."], "members": [{"member": "2 atoms", "note": "The surface reacts, and a lower structure may well have been missed.", "r²SCAN+rVV10": 1.48, "PBEsol": 1.23, "rev-vdW-DF2": 1.34}, {"member": "3 atoms", "note": "The surface reacts, and a lower structure may well have been missed.", "r²SCAN+rVV10": 0.9, "PBEsol": 0.63, "rev-vdW-DF2": 0.67}], "agreement": {"margin": 0.04, "all methods": {"on_each_member's_sign": {"agree": 2, "disagree": 0}, "on_each_pair's_order": {"agree": 1, "disagree": 0}}, "PBEsol against r²SCAN+rVV10": {"on_each_member's_sign": {"agree": 2, "disagree": 0}, "on_each_pair's_order": {"agree": 1, "disagree": 0}, "mean_difference": -0.26, "mean_absolute_difference_as_percent_of_the_mean_size": 21.8, "mean_absolute_difference_in_changes_between_members_as_percent_of_their_mean_size": 3.4}, "rev-vdW-DF2 against r²SCAN+rVV10": {"on_each_member's_sign": {"agree": 2, "disagree": 0}, "on_each_pair's_order": {"agree": 1, "disagree": 0}, "mean_difference": -0.185, "mean_absolute_difference_as_percent_of_the_mean_size": 15.5, "mean_absolute_difference_in_changes_between_members_as_percent_of_their_mean_size": 15.5}}}]}